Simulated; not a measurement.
{"formula": "Ba5Ta2O10", "space_group": "Cmc2_1", "property": "orbital make-up of the electronic states", "method": {"name": "r²SCAN, with Löwdin's projections of the states", "program": "our DFT code", "known_error": "In our tests on 61 crystals, our DFT code and VASP agreed within 0.05 eV on a centre and 1 point on a share nine times in ten, but another choice of orbitals often changes a share by 10 to 60% of itself, and typically moves a centre by 0.1 eV, or by 0.3 for an early metal's d and 0.7 for a metal's p."}, "notes": ["Our DFT code projects the states on free atoms' orbitals, made orthogonal by Löwdin's method, and our own script averages over energy, so counts and shares are approximate.", "A shell's centre is the mean energy of the middle 80% of its filled states, over all its element's atoms, and its marks are the means around their 10% and 90% points. Its count includes its share of the bonds, so a formally empty shell has one too.", "What a shell has below the lowest energy that is counted, as in the 2s bands of N, O and F, is left out, so its count can be short.", "Energies are from the valence-band top, and states are counted down to −12 eV, or −17 for Ba 5p. A shell may have gaps between its marks, so its centre is a mean and needn't be a level. Weight in a distant band can pull a mark far out, and the centre too.", "The shares of the highest filled and the lowest empty state are means over any states that are degenerate with them. Those within 0.3 eV can differ, since a flatter band nearby can outweigh that state.", "The rest of the states lies in shells that aren't named, such as most elements' outer s, or in no orbital, as between the atoms. Most metals' empty p shells aren't projected on, so their neighbours' counts and shares take in part of that weight.", "The empty d shell of Ba is projected on for the shares, and not for the counts.", "The d shell of Ba is wide enough to take in part of the neighbours' states, so its weight in the filled states can be too high.", "These states are calculated without spin–orbit coupling, which would split Ba 5p and Ta 5d.", "The remaining notes are on the crystal's structure and ground state.", "In a wide-gap oxide of Ti, V, Nb, Ta, Mo or W, the gap in r²SCAN is typically 0 to 15% below the measured edge of absorption, by our tests."], "structure": {"cell": {"a": 6.058, "b": 10.594, "c": 18.192}, "sites": [["Ba", "4a", 0, -0.0014, 0], ["Ba", "4a", 0, 0.0067, 0.2686], ["Ba", "4a", 0, 0.3138, 0.1122], ["Ba", "4a", 0, 0.3256, 0.8854], ["Ba", "4a", 0, 0.3442, 0.6567], ["Ta", "4a", 0, 0.3328, 0.4637], ["Ta", "4a", 0, 0.3434, 0.3033], ["O", "4a", 0, 0.0718, 0.1334], ["O", "4a", 0, 0.1941, 0.3734], ["O", "4a", 0, 0.475, 0.5259], ["O", "4a", 0, 0.4863, 0.7651], ["O", "8b", 0.2198, 0.4078, 0.3882], ["O", "8b", 0.2299, 0.2368, 0.5094], ["O", "8b", 0.2389, 0.2851, 0.2451]], "relaxed_in": "r²SCAN", "starting_structure": "a guess, made by putting other elements into another crystal's structure, and relaxing or resizing it with learned potentials"}, "values": {"filled_shells": {"Ba 5p": {"electrons_per_atom": 5.9, "centre_eV": -11.08, "lower_mark_eV": -11.7, "upper_mark_eV": -10.0}, "Ta 5d": {"electrons_per_atom": 2.4, "centre_eV": -3.67, "lower_mark_eV": -4.7, "upper_mark_eV": -2.8}, "O 2p": {"electrons_per_atom": 5.2, "centre_eV": -2.1, "lower_mark_eV": -4.0, "upper_mark_eV": -0.5}}, "shares_within_0.3_eV_of_the_valence_band_top_percent": {"O 2p": 84, "Ba 5d": 9, "the rest": 6}, "shares_within_0.3_eV_of_the_conduction_band_bottom_percent": {"Ba 5d": 44, "Ta 5d": 30, "O 2p": 11, "the rest": 15}, "shares_of_the_highest_filled_state_percent": {"O 2p": 85, "Ba 5d": 9, "the rest": 6}, "shares_of_the_lowest_empty_state_percent": {"Ba 5d": 45, "Ta 5d": 27, "O 2p": 9, "the rest": 20}}, "ground_state": {"method": "r²SCAN", "program": "our DFT code", "energy_above_hull_meV_per_atom": 5, "magnetic_order": "none"}, "notes_on_the_results": {"notes": ["The highest energy at which Ba 5p holds most of the states is −10.21 eV, and the next band begins 5.70 eV above that."]}, "run_times": {"this_property": ["Our DFT code, r²SCAN single point with density of states, 2 runs (34 atoms, 75 k-points, 363-point k-mesh for the density of states): 8.0 to 8.1 min each on 16 vCPUs (Intel Xeon).", "Of these, the runs added for the analysis of the shells (methods run: r²SCAN) used 2.1 vCPU-hours.", "Of these, the runs added for the analysis of the band edges (methods run: r²SCAN) used 2.1 vCPU-hours.", "A calculation may also rest on runs that weren't added for it."]}}